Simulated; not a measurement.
{"material": "amorphous Si₄₆Al₃₇Y₁₇ oxynitride with 7% N", "family": "silicate, aluminate and oxynitride glasses", "design": {"Al": 37, "Mg": 0, "Sr": 0, "La": 0, "Y": 17, "Sc": 0, "Ta": 0, "Ti": 0, "nitrogen": 7}, "nominal_atomic_percent": {"Si": 17.22, "Al": 13.85, "Y": 6.36, "O": 58.19, "N": 4.38}, "method": "One small cell of this glass, which a learned potential quenched from the melt. r²SCAN in the DFT code relaxed the atoms without spin, in a cell whose volume the potential had set, and HSE06 was run on the result. A gap lies between a cell's highest filled and lowest empty levels at Γ, so tail and defect states count. The formation energy is from the elements' crystals and O₂ and N₂ molecules, with no correction. The quench is many orders of magnitude faster than any real melt's, and the glass has no hydrogen or pores, so a deposited film may be denser or lighter. This composition may crystallise, unmix or lose nitrogen when it is really melted.", "check_against_measurements": "None of these values has been checked against measurements.", "atoms_in_the_cell": {"Al": 10, "N": 3, "O": 46, "Si": 14, "Y": 5}, "shows_crystalline_order": false, "formation_energy_ev_per_atom": -3.012, "r2scan_gap_ev": 4.063, "hse06_gap_ev": 5.036, "relaxation": {"converged": true, "steps": 7, "energy_change_ev": -0.072, "largest_force_left_ev_per_angstrom": 0.023}, "structure_from_the_learned_potential": {"cubic_cell_side_angstrom": 10.096, "positions_angstrom": {"Al": [[6.089, 0.753, 1.047], [8.87, 3.49, 1.708], [10.007, 6.122, 4.199], [6.218, 9.175, 5.403], [5.345, 6.077, 1.238], [8.546, 1.088, 5.76], [1.742, 0.794, 9.448], [5.378, 2.032, 5.851], [4.681, 8.756, 2.972], [3.516, 9.887, 7.048]], "N": [[5.884, 7.296, 5.448], [3.323, 6.601, 6.6], [5.179, 3.067, 4.289]], "O": [[2.132, 5.721, 0.494], [2.578, 1.265, 0.799], [10.043, 4.439, 4.302], [4.682, 6.954, 9.871], [10.019, 7.163, 0.39], [5.098, 2.588, 7.453], [2.69, 3.514, 3.036], [1.319, 7.167, 8.138], [7.666, 9.77, 6.118], [3.006, 8.975, 2.076], [6.512, 7.782, 8.225], [1.01, 9.388, 9.6], [9.324, 1.196, 4.171], [4.024, 5.491, 4.276], [1.855, 3.247, 6.457], [9.993, 1.576, 6.674], [0.937, 2.369, 9.068], [9.945, 2.055, 1.879], [5.496, 7.389, 2.304], [4.237, 9.149, 8.457], [7.203, 2.285, 5.499], [0.089, 4.661, 1.466], [2.421, 1.003, 7.789], [7.082, 6.0, 0.852], [3.543, 3.61, 9.33], [2.152, 9.035, 6.283], [5.893, 4.486, 9.129], [7.69, 0.629, 1.824], [9.695, 9.343, 2.566], [7.052, 4.864, 5.077], [8.326, 6.813, 3.871], [8.105, 3.613, 0.171], [7.688, 3.383, 2.97], [5.606, 1.941, 10.002], [6.288, 9.289, 3.657], [2.192, 0.837, 3.457], [9.037, 8.276, 8.404], [8.191, 5.74, 8.626], [0.86, 6.772, 2.796], [3.679, 8.092, 4.319], [4.723, 0.586, 2.219], [4.86, 0.287, 5.947], [4.708, 4.603, 1.91], [8.284, 6.819, 6.376], [0.813, 7.134, 5.361], [6.13, 9.2, 0.327]], "Si": [[4.272, 6.798, 5.196], [9.148, 0.783, 2.582], [3.087, 0.514, 2.138], [7.965, 7.177, 7.898], [0.324, 8.037, 9.162], [1.207, 2.18, 7.438], [1.875, 7.446, 6.569], [5.379, 8.338, 9.247], [5.06, 3.042, 8.985], [7.37, 4.916, 9.743], [0.784, 6.131, 1.303], [7.297, 6.446, 5.146], [4.176, 4.134, 3.401], [6.851, 3.455, 4.317]], "Y": [[7.608, 8.204, 2.178], [3.304, 5.719, 8.66], [1.508, 8.769, 3.796], [1.089, 2.738, 4.44], [2.015, 3.465, 0.882]]}}, "structure_relaxed_by_dft": {"cubic_cell_side_angstrom": 10.096, "positions_angstrom": {"Al": [[6.075, 0.771, 1.051], [8.867, 3.495, 1.705], [9.999, 6.122, 4.225], [6.232, 9.184, 5.396], [5.344, 6.051, 1.256], [8.557, 1.095, 5.754], [1.748, 0.809, 9.44], [5.384, 2.03, 5.839], [4.677, 8.729, 2.967], [3.536, 9.889, 7.054]], "N": [[5.88, 7.316, 5.444], [3.326, 6.611, 6.593], [5.172, 3.045, 4.266]], "O": [[2.144, 5.719, 0.517], [2.586, 1.267, 0.798], [10.028, 4.444, 4.347], [4.676, 6.958, 9.897], [10.058, 7.172, 0.384], [5.084, 2.591, 7.438], [2.665, 3.519, 3.057], [1.33, 7.179, 8.128], [7.681, 9.774, 6.102], [3.007, 8.961, 2.06], [6.511, 7.746, 8.249], [1.007, 9.402, 9.575], [9.313, 1.2, 4.155], [4.043, 5.486, 4.274], [1.9, 3.257, 6.468], [10.044, 1.594, 6.613], [0.931, 2.369, 9.05], [9.946, 2.066, 1.881], [5.503, 7.352, 2.335], [4.254, 9.136, 8.457], [7.206, 2.287, 5.492], [0.091, 4.67, 1.457], [2.441, 1.01, 7.79], [7.072, 5.962, 0.862], [3.538, 3.638, 9.317], [2.159, 9.053, 6.279], [5.899, 4.483, 9.111], [7.677, 0.649, 1.827], [9.692, 9.36, 2.536], [7.018, 4.869, 5.065], [8.323, 6.83, 3.896], [8.096, 3.58, 0.164], [7.677, 3.4, 2.958], [5.563, 1.944, 10.003], [6.283, 9.289, 3.644], [2.196, 0.822, 3.446], [9.033, 8.265, 8.408], [8.221, 5.724, 8.658], [0.849, 6.763, 2.803], [3.664, 8.086, 4.311], [4.715, 0.583, 2.229], [4.867, 0.28, 5.939], [4.671, 4.584, 1.902], [8.281, 6.783, 6.394], [0.809, 7.159, 5.364], [6.123, 9.198, 0.343]], "Si": [[4.273, 6.802, 5.185], [9.14, 0.796, 2.568], [3.092, 0.497, 2.132], [7.97, 7.146, 7.921], [0.334, 8.04, 9.153], [1.234, 2.191, 7.429], [1.886, 7.465, 6.556], [5.386, 8.329, 9.265], [5.047, 3.051, 8.973], [7.371, 4.892, 9.75], [0.787, 6.13, 1.309], [7.281, 6.443, 5.163], [4.158, 4.126, 3.4], [6.844, 3.449, 4.311]], "Y": [[7.589, 8.211, 2.195], [3.307, 5.75, 8.659], [1.504, 8.781, 3.781], [1.057, 2.737, 4.481], [2.038, 3.477, 0.907]]}}, "run_times": ["a learned potential's quench at 7 K/ps in LAMMPS, 4 melts to a run, 4 runs (398 to 403 atoms): 4,753 to 4,871 s each on 4 vCPUs (AMD EPYC).", "a learned potential's quench of 6 small cells in LAMMPS (80 atoms): 260 s on 4 vCPUs (AMD EPYC).", "r²SCAN relaxation, 6 runs (78 to 83 atoms): 19 to 54 s each on 16 vCPUs (AMD EPYC).", "r²SCAN single point, 6 runs (78 to 83 atoms): 6 to 11 s each on 16 vCPUs (AMD EPYC).", "HSE06 single point, 6 runs (78 to 83 atoms): 14 to 37 s each on 16 vCPUs (AMD EPYC, Intel Xeon)."]}